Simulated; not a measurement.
{"formula": "Pb2SbAt", "space_group": "R-3m", "property": "Bader charges", "method": {"name": "r²SCAN+rVV10, with Bader's analysis of the density", "program": "our DFT code", "known_error": "In our tests on over 100 crystals, our DFT code's and VASP's mean charges of an element differed by 0.01 e in the median, and by about 0.3 e at most, in perchlorates, where our DFT code's match a calculation with all the electrons."}, "notes": ["A Bader charge is not an oxidation state: in a salt it's usually smaller, and in an alloy it also counts how the atoms share the space.", "Our own script averages the atoms' charges, and gives any maximum of the density on a bond between two like atoms of a non-metal or metalloid to those atoms.", "Electrons between the atoms, as in an electride, count as an atom's unless the density has a maximum there.", "The values leave out spin–orbit coupling.", "The remaining notes are on the crystal's structure and ground state.", "Nearly all the compounds of At from which the hull is built are copies of like elements' compounds, so a missing competing phase is likelier than usual.", "Spin–orbit coupling, left out unless a result names it, is strong in At. In our r²SCAN tests it raised four astatides' formation energies by 0.2 eV per At atom, lowered KAtF₄'s by as much, and narrowed the astatides' gaps by up to 0.9 eV."], "caution": "The crystal's structure or ground state is in some doubt; see the notes after the results.", "structure": {"cell": {"a": 4.617, "c": 23.668}, "sites": [["Pb", "6c", 0, 0, 0.2642], ["Sb", "3a", 0, 0, 0], ["At", "3b", 0, 0, 0.5]], "relaxed_in": "r²SCAN+rVV10", "starting_structure": "a guess, made by putting other elements into another crystal's structure, with its cell estimated from like compounds, by learned potentials and a fit to DFT's volumes"}, "values": {"mean_charges_e": {"Pb": 0.6, "Sb": -0.72, "At": -0.48}, "mean_basin_volumes_Å3": {"Pb": 30.0, "Sb": 38.0, "At": 47.7}}, "ground_state": {"method": "r²SCAN+rVV10", "program": "our DFT code", "energy_above_hull_meV_per_atom": 0, "magnetic_order": "none"}, "notes_on_the_results": {"notes": ["The remaining notes are on the crystal's structure and ground state.", "The ground state's bands, in r²SCAN+rVV10, touch or overlap only slightly, and that functional can close a real gap.", "Spin–orbit coupling takes the ground state's density of states at the Fermi level from 0.01 to 0.04 per eV per atom."]}, "run_times": {"this_property": ["Our DFT code, r²SCAN+rVV10 single point with Bader charges (4 atoms, 1,728 k-points): 38 s on 4 vCPUs (Intel Xeon)."]}}